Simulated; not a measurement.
{"material": "P2₁/m ZrSe₃(001) on F-43m AlSb(110)", "family": "junctions of semiconductors and insulators", "design": {"substrate": "AlSb", "film": "ZrSe3", "fit": 1}, "method": "One abrupt interface between two stoichiometric slabs in vacuum, at 0 K, with the film strained to the substrate. Indices are on the axes of each space group's standard setting. Each crystal was relaxed beforehand in r²SCAN+rVV10 in VASP. The learned potential PET-MAD ranked its faces and endings, and with D3 chose the arrangement, and but for magnetic metals and some other magnets set the film's thinning and inner displacements and each slab's far face, which DFT holds as they are. r²SCAN+rVV10 in our DFT code (PAW, 480 eV, dipole correction) relaxed up to 6 Å on each side of the interface, and the same atoms of each slab alone, for up to three pairs of endings. The values are those of the pair with the highest work of separation less the cost of its two cuts, which is the potential's less what the bare slabs gain in DFT. Band edges are those of the unstrained bulk crystals in HSE06, plus any spin–orbit shift from r²SCAN in VASP, lined up by the atoms' potentials in each slab's middle, and followed to the interface along any field there.", "check_against_measurements": {"summary": "The valence offsets were compared with published measurements on 103 pairs, whatever face was measured, and the conduction offsets on 40, many of them derived from measured gaps. They were 0.91 and 0.93 eV off (root mean square). Half of the valence offsets were within 0.38 eV, but 19 missed by over 1 eV, and the worst by 3.9 eV. Sorted afterwards, those with a face that is said to be made neutral by a partly filled plane, or with a warning of a field, did no better than predicting no change, and those with a gap of over 6 eV were about 1.2 eV off. The work and the dipole are unchecked. About a fifth of the library was added after this comparison: most of its magnets, ordered alloys and semimetals, every crystal of over 24 atoms, and those with Pr, Nd or a noble gas.", "properties": {"valence offset": {"bar": "missed, with a mean error in a change of 0.92 eV, against a bar of 0.35 and 1.76 for predicting no change", "least_change_taken_as_resolved": "0.95 eV"}, "conduction offset": {"bar": "missed, with a mean error in a change of 0.70 eV, against a bar of 0.35 and 1.42 for predicting no change", "least_change_taken_as_resolved": "0.95 eV"}}}, "known_limit": "Our DFT code often warns that a k-mesh, which is shifted off Γ, lacks the crystal's symmetry. For 107 bulk crystals with that warning, the HSE06 gaps were within 0.1 eV of VASP's. Its effect on the slabs is untested.", "warnings": ["Nothing tests how far the two crystals would react in time, or whether this interface could be grown. Other faces, endings or oxygen contents can give very different values."], "caution": "Some of these results are doubtful; see the notes after them.", "substrate": {"formula": "AlSb", "space_group": "F-43m", "lattice_lengths_A": [6.165, 6.165, 6.165], "face": "(110)", "cells_in_the_ending": 1, "outer_planes_before_relaxing": "AlSb, AlSb at 2.2 Å", "on_the_relaxed_bare_face": "each element's outermost atom lies at a depth of 0.0 Å for Sb and 0.8 Å for Al", "hse06_gap_eV": 1.55, "r2scan_rvv10_gap_without_spin_orbit_coupling_eV": 1.45, "spin_orbit_coupling_included": true, "bare_ionisation_energy_eV": 5.07, "bare_electron_affinity_eV": 3.51}, "film": {"formula": "ZrSe3", "space_group": "P2_1/m", "lattice_lengths_A": [5.418, 3.761, 9.544], "face": "(001)", "cells_in_the_ending": 1, "outer_planes_before_relaxing": "Se₂, Zr at 1.7 Å, Se at 2.6 Å", "on_the_relaxed_bare_face": "each element's outermost atom lies at a depth of 0.0 Å for Se and 1.6 Å for Zr", "note": "The lattice lengths are the unstrained crystal's, and the bare levels the strained film's.", "hse06_gap_eV": 0.95, "r2scan_rvv10_gap_without_spin_orbit_coupling_eV": 0.56, "spin_orbit_coupling_included": true, "bare_ionisation_energy_eV": 5.69, "bare_electron_affinity_eV": 4.74}, "fit": "4 cells of ZrSe₃(001) on 3 of AlSb(110), with [010] along [1-1-2], in 80.6 Å² and 162 atoms; the film is strained by +0.4% and −1.5% in the plane and +0.9% along its normal", "values": {"valence_offset_eV": -0.35, "conduction_offset_eV": -0.95, "work_of_separation_J_per_m2": 0.32, "shortest_distance_across_A": 2.35, "interface_dipole_eV": 0.28, "alignment": "staggered (type II), with the lower conduction edge in ZrSe₃ and the higher valence edge in AlSb"}, "standard_errors": {}, "definitions": {"valence_offset_eV": "The film's valence edge less the substrate's.", "conduction_offset_eV": "The film's conduction edge less the substrate's.", "work_of_separation_J_per_m2": "The energy to part the interface into two relaxed slabs, with the film still strained.", "shortest_distance_across_A": "The shortest distance between an atom of the substrate and one of the film.", "interface_dipole_eV": "How far joining raises the film's levels against the substrate's, from where a common vacuum level puts them."}, "search": ["the learned potential PET-MAD, with D3's dispersion, relaxed 32 placings, and has a work of separation of 0.32 J/m² for this one", "AlSb ends, before relaxing and in one cell of its face, in AlSb, AlSb at 2.2 Å", "ZrSe₃ ends, before relaxing and in one cell of its face, in Se₂, Zr at 1.7 Å, Se at 2.6 Å"], "other_endings": [], "bonding": "shortest distance across 2.35 Å (Se–Al, the film's atom first); contacts within 1.17 times their covalent radii and 0.7 Å of both atoms' shortest: Se–Al 3.7 per nm² at 2.35–2.56 Å, Se–Sb 2.5 per nm² at 2.55–2.65 Å", "structure": {"cell_A": [[4.359, 6.165, 0.0], [-8.719, 6.165, 0.0], [0.0, 0.0, 64.0]], "symbols": "Al Sb Al Sb Al Sb Al Sb Al Sb Al Sb Al Sb Al Sb Al Sb Al Sb Al Sb Al Sb Al Sb Al Sb Al Sb Al Sb Al Sb Al Sb Al Sb Al Sb Al Sb Al Sb Al Sb Al Sb Al Sb Al Sb Al Sb Al Sb Al Sb Al Sb Al Sb Al Sb Al Sb Se Se Zr Se Se Zr Se Se Se Se Zr Se Se Zr Se Se Se Se Zr Se Se Zr Se Se Se Se Zr Se Se Zr Se Se Se Se Zr Se Se Zr Se Se Se Se Zr Se Se Zr Se Se Se Se Zr Se Se Zr Se Se Se Se Zr Se Se Zr Se Se Se Se Zr Se Se Zr Se Se Se Se Zr Se Se Zr Se Se Se Se Zr Se Se Zr Se Se Se Se Zr Se Se Zr Se Se", "substrate_atoms": 66, "positions_from_the_learned_potential_A": [[-4.37, 6.65, 7.94], [-2.18, 7.9, 7.13], [-2.18, 9.22, 9.46], [-4.36, 10.77, 9.6], [-4.36, 6.19, 11.76], [-2.18, 7.74, 11.71], [-2.18, 9.25, 13.92], [-4.36, 10.79, 13.92], [-4.36, 6.17, 16.1], [-2.18, 7.71, 16.1], [-2.18, 9.25, 18.28], [-4.36, 10.79, 18.28], [-4.36, 6.17, 20.46], [-2.18, 7.71, 20.46], [-2.18, 9.25, 22.64], [-4.36, 10.79, 22.64], [-4.37, 6.19, 24.74], [-2.2, 7.72, 24.85], [-2.24, 9.35, 26.98], [-4.39, 10.87, 27.15], [-4.45, 6.09, 28.94], [-2.19, 7.47, 28.88], [-0.01, 0.49, 7.94], [-6.54, 7.9, 7.13], [-6.54, 9.22, 9.46], [0.0, 4.61, 9.6], [-0.0, 0.02, 11.76], [-6.54, 7.74, 11.71], [-6.54, 9.25, 13.92], [0.0, 4.62, 13.92], [0.0, 0.0, 16.1], [-6.54, 7.71, 16.1], [-6.54, 9.25, 18.28], [0.0, 4.62, 18.28], [-8.72, 6.17, 20.46], [-6.54, 7.71, 20.46], [2.18, 3.08, 22.64], [0.0, 4.62, 22.64], [-4.35, 12.3, 24.86], [-6.54, 7.69, 24.74], [-6.47, 9.22, 26.88], [0.04, 4.53, 26.95], [0.09, 0.31, 29.24], [-6.42, 7.8, 29.03], [-0.01, 6.65, 7.94], [-2.18, 1.73, 7.13], [-2.18, 3.06, 9.46], [-4.36, 4.61, 9.6], [-0.0, 6.19, 11.76], [-2.18, 1.57, 11.71], [-2.18, 3.08, 13.92], [-4.36, 4.62, 13.92], [0.0, 6.17, 16.1], [-2.18, 1.54, 16.1], [-2.18, 3.08, 18.28], [-4.36, 4.62, 18.28], [0.0, 6.17, 20.46], [-2.18, 1.54, 20.46], [-2.18, 3.08, 22.64], [-4.36, 4.62, 22.64], [-0.01, 6.16, 24.82], [2.19, 7.68, 24.82], [-2.21, 3.13, 26.93], [-4.39, 4.58, 26.82], [0.03, 6.07, 29.08], [2.13, 7.68, 29.06], [-0.95, 3.64, 56.86], [-3.4, 5.38, 56.87], [-5.44, 4.51, 55.23], [-3.26, 2.97, 54.22], [-4.35, 6.05, 53.25], [-2.17, 4.51, 52.25], [-4.17, 3.71, 50.61], [-2.37, 2.23, 50.58], [-4.25, 6.08, 47.34], [-2.45, 4.59, 47.31], [-4.45, 3.8, 45.68], [-2.27, 2.26, 44.69], [-3.36, 5.34, 43.69], [-1.18, 3.81, 42.7], [-3.18, 3.01, 41.07], [-5.73, 4.61, 41.04], [-3.26, 5.38, 37.8], [-1.46, 3.89, 37.77], [-3.46, 3.1, 36.13], [-5.55, 4.74, 35.11], [-2.36, 4.64, 34.07], [-4.47, 6.27, 33.03], [-2.44, 2.28, 31.58], [-4.19, 4.64, 30.84], [-5.31, 6.72, 56.86], [0.96, 2.29, 56.87], [-1.08, 1.43, 55.23], [-7.62, 6.05, 54.22], [0.01, 2.97, 53.25], [-6.53, 7.59, 52.25], [0.19, 0.63, 50.61], [-6.72, 5.31, 50.58], [0.11, 3.0, 47.34], [-6.81, 7.67, 47.31], [-0.09, 0.72, 45.68], [-6.62, 5.34, 44.69], [1.0, 2.26, 43.69], [-5.54, 6.89, 42.7], [-7.54, 6.09, 41.07], [-1.37, 1.53, 41.04], [1.1, 2.3, 37.8], [-5.82, 6.97, 37.77], [-7.81, 6.18, 36.13], [-1.27, 1.54, 35.06], [-6.71, 7.7, 34.15], [-0.15, 3.01, 33.04], [-6.57, 5.25, 31.54], [-0.03, 0.44, 31.71], [1.23, 6.72, 56.86], [-1.22, 8.46, 56.87], [-3.26, 7.59, 55.23], [-1.08, 6.05, 54.22], [-2.17, 9.13, 53.25], [0.01, 7.59, 52.25], [-1.99, 6.79, 50.61], [-0.19, 5.31, 50.58], [-2.07, 9.16, 47.34], [-0.27, 7.67, 47.31], [-2.27, 6.88, 45.68], [-0.09, 5.34, 44.69], [-1.18, 8.43, 43.69], [1.0, 6.89, 42.7], [-1.0, 6.09, 41.07], [-3.55, 7.69, 41.04], [-1.08, 8.46, 37.8], [0.72, 6.97, 37.77], [-1.28, 6.18, 36.13], [-3.48, 7.7, 35.18], [-0.18, 7.75, 34.15], [-2.42, 9.3, 33.36], [-0.15, 5.4, 31.45], [-2.14, 7.33, 31.61], [-3.13, 9.81, 56.86], [3.14, 5.38, 56.87], [1.1, 4.51, 55.23], [-5.44, 9.13, 54.22], [2.19, 6.05, 53.25], [-4.35, 10.68, 52.25], [2.37, 3.71, 50.61], [-4.54, 8.39, 50.58], [2.29, 6.08, 47.34], [-4.63, 10.76, 47.31], [2.09, 3.8, 45.68], [-4.44, 8.43, 44.69], [3.18, 5.34, 43.69], [-3.36, 9.97, 42.7], [-5.36, 9.17, 41.07], [0.81, 4.61, 41.04], [3.28, 5.38, 37.8], [-3.64, 10.05, 37.77], [-5.63, 9.26, 36.13], [0.86, 4.6, 35.06], [-4.56, 10.79, 34.22], [2.0, 6.1, 33.1], [-4.5, 8.6, 31.68], [1.99, 3.82, 31.55]], "relaxed_positions_A": [[-4.37, 6.65, 7.94], [-2.18, 7.9, 7.13], [-2.18, 9.22, 9.46], [-4.36, 10.77, 9.6], [-4.36, 6.19, 11.76], [-2.18, 7.74, 11.71], [-2.18, 9.25, 13.92], [-4.36, 10.79, 13.92], [-4.36, 6.17, 16.1], [-2.18, 7.71, 16.1], [-2.18, 9.25, 18.28], [-4.36, 10.79, 18.28], [-4.36, 6.17, 20.46], [-2.18, 7.71, 20.46], [-2.18, 9.25, 22.64], [-4.36, 10.79, 22.64], [-4.34, 6.19, 24.79], [-2.17, 7.75, 24.82], [-2.12, 9.4, 26.92], [-4.37, 10.81, 27.08], [-4.5, 6.29, 29.24], [-2.21, 7.61, 28.88], [-0.01, 0.49, 7.94], [-6.54, 7.9, 7.13], [-6.54, 9.22, 9.46], [0.0, 4.61, 9.6], [-0.0, 0.02, 11.76], [-6.54, 7.74, 11.71], [-6.54, 9.25, 13.92], [0.0, 4.62, 13.92], [0.0, 0.0, 16.1], [-6.54, 7.71, 16.1], [-6.54, 9.25, 18.28], [0.0, 4.62, 18.28], [-8.72, 6.17, 20.46], [-6.54, 7.71, 20.46], [2.18, 3.08, 22.64], [0.0, 4.62, 22.64], [-4.37, 12.31, 24.86], [-6.54, 7.67, 24.72], [-6.49, 9.21, 26.83], [0.04, 4.54, 26.95], [0.04, 0.26, 29.11], [-6.56, 7.87, 29.01], [-0.01, 6.65, 7.94], [-2.18, 1.73, 7.13], [-2.18, 3.06, 9.46], [-4.36, 4.61, 9.6], [-0.0, 6.19, 11.76], [-2.18, 1.57, 11.71], [-2.18, 3.08, 13.92], [-4.36, 4.62, 13.92], [0.0, 6.17, 16.1], [-2.18, 1.54, 16.1], [-2.18, 3.08, 18.28], [-4.36, 4.62, 18.28], [0.0, 6.17, 20.46], [-2.18, 1.54, 20.46], [-2.18, 3.08, 22.64], [-4.36, 4.62, 22.64], [-0.02, 6.17, 24.83], [2.17, 7.7, 24.85], [-2.24, 3.17, 26.98], [-4.34, 4.76, 27.01], [-0.1, 6.01, 29.15], [2.04, 7.61, 29.07], [-1.03, 3.48, 56.88], [-3.47, 5.22, 56.88], [-5.52, 4.35, 55.25], [-3.33, 2.81, 54.24], [-4.42, 5.89, 53.26], [-2.24, 4.35, 52.27], [-4.24, 3.55, 50.63], [-2.44, 2.07, 50.6], [-4.32, 5.92, 47.36], [-2.53, 4.43, 47.33], [-4.52, 3.64, 45.7], [-2.34, 2.1, 44.71], [-3.43, 5.19, 43.71], [-1.25, 3.65, 42.72], [-3.25, 2.85, 41.09], [-5.8, 4.45, 41.06], [-3.33, 5.22, 37.82], [-1.53, 3.73, 37.79], [-3.53, 2.94, 36.15], [-5.69, 4.5, 35.15], [-2.42, 4.49, 34.13], [-4.62, 6.07, 33.14], [-2.37, 2.13, 31.63], [-3.6, 5.0, 30.99], [-5.38, 6.56, 56.88], [0.89, 2.13, 56.88], [-1.16, 1.27, 55.25], [-7.69, 5.89, 54.24], [-0.06, 2.81, 53.26], [-6.6, 7.43, 52.27], [0.12, 0.47, 50.63], [-6.8, 5.15, 50.6], [0.04, 2.84, 47.36], [-6.89, 7.52, 47.33], [-0.16, 0.56, 45.7], [-6.7, 5.19, 44.71], [0.93, 2.1, 43.71], [-5.61, 6.73, 42.72], [-7.61, 5.93, 41.09], [-1.45, 1.37, 41.06], [1.03, 2.14, 37.82], [-5.89, 6.81, 37.79], [-7.89, 6.02, 36.15], [-1.33, 1.39, 35.1], [-6.79, 7.55, 34.2], [-0.14, 2.88, 33.1], [-6.72, 5.14, 31.58], [-0.03, 0.38, 31.67], [1.15, 6.56, 56.88], [-1.29, 8.3, 56.88], [-3.34, 7.43, 55.25], [-1.15, 5.89, 54.24], [-2.24, 8.97, 53.26], [-0.06, 7.43, 52.27], [-2.06, 6.63, 50.63], [-0.26, 5.15, 50.6], [-2.14, 9.01, 47.36], [-0.35, 7.52, 47.33], [-2.34, 6.73, 45.7], [-0.16, 5.19, 44.71], [-1.25, 8.27, 43.71], [0.93, 6.73, 42.72], [-1.07, 5.93, 41.09], [-3.63, 7.53, 41.06], [-1.15, 8.3, 37.82], [0.65, 6.81, 37.79], [-1.35, 6.02, 36.15], [-3.53, 7.54, 35.18], [-0.24, 7.57, 34.15], [-2.5, 9.1, 33.24], [-0.15, 5.18, 31.49], [-1.21, 8.2, 31.16], [-3.21, 9.65, 56.88], [3.07, 5.22, 56.88], [1.02, 4.35, 55.25], [-5.51, 8.97, 54.24], [2.12, 5.89, 53.26], [-4.42, 10.52, 52.27], [2.3, 3.55, 50.63], [-4.62, 8.23, 50.6], [2.22, 5.92, 47.36], [-4.71, 10.6, 47.33], [2.02, 3.64, 45.7], [-4.52, 8.27, 44.71], [3.11, 5.19, 43.71], [-3.43, 9.81, 42.72], [-5.43, 9.01, 41.09], [0.73, 4.45, 41.06], [3.21, 5.22, 37.82], [-3.71, 9.9, 37.79], [-5.71, 9.11, 36.15], [0.81, 4.48, 35.12], [-4.63, 10.64, 34.23], [1.98, 5.94, 33.11], [-4.54, 8.32, 31.72], [1.98, 3.65, 31.62]], "largest_force_eV_per_A": 0.048}, "notes_on_the_results": {"warnings": ["The joined cell has rearranged, moving an atom of Se in ZrSe₃ by 2.0 Å, and another search could end elsewhere.", "The crystals have begun to react or mix, and the values include that. These atoms have lost at least half of their shortest bonds to their own crystal, and are bonded to the other: 1 Se of ZrSe₃ (from Se to Al) and 1 Se of ZrSe₃ (from Se to Sb)."]}, "run_times": ["structure search with the learned potential PET-MAD and D3 (162 atoms): 276 s on 16 vCPUs (AMD EPYC).", "r²SCAN+rVV10 potentials and edges of a bulk crystal in our DFT code, 2 runs (2 to 8 atoms): 8 to 10 s each on 16 vCPUs (AMD EPYC).", "HSE06 band edges of a bulk crystal in our DFT code, 2 runs (2 to 8 atoms): 9 to 15 s each on 16 vCPUs (AMD EPYC).", "r²SCAN+rVV10 relaxation of a slab in our DFT code, 3 runs (66 to 162 atoms): 39 to 1,103 s each on 16 vCPUs (AMD EPYC, Intel Xeon).", "r²SCAN+rVV10 single point of a slab in our DFT code, 3 runs (66 to 162 atoms): 47 to 300 s each on 16 vCPUs (AMD EPYC, Intel Xeon)."]}